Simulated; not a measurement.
{"subject": "Diffusion of Ga along the Σ11 (113)[1-10] symmetric tilt boundary of Rh (fcc)", "series": ["Solutes and the host's own atoms diffusing along the Σ11 (113)[1-10] symmetric tilt boundary of Rh (fcc), in which the moving element changes", "Diffusion of Ga along grain boundaries of Rh (fcc), in which the boundary changes", "Diffusion of Ga along the Σ11 (113)[1-10] symmetric tilt boundary of metals, in which the host changes"], "method": "Plane-wave PAW r²SCAN, at a cutoff of 450 eV, with no spin–orbit coupling, zero-point energy, tunnelling or entropy. The periodic cell has 168 sites and one defect, 8.9 Å from its images. Its size is fixed, as are the atoms at its second boundary, 13.9 Å away. The perfect crystal's cell has 108 sites, and meshes that are about as dense. A learned potential proposed the defect's forms and the hops between them, some of several atoms at once, within about 4.5 Å of the boundary. An optimiser of ours then relaxed on r²SCAN's forces the forms that might be lowest, and the forms and saddles of the lowest routes, aiming at 0.03 eV/Å, on 5 k-points and with a Gaussian smearing of 0.25 eV. Those runs had no spin. Hops in which atoms pass from site to site in a ring round the cell were left out. Each relaxed hop was traced from end to end, in steps that move no atom by more than about 1 Å, so a short one may have no points but its ends and its top. No frequencies were calculated. Each energy is a single point on 24 k-points, with a search for lower electronic states, extrapolated from a smearing of 0.15 eV. There the program solves a few k-points and interpolates to the rest, and the search's trials take a coarser mesh. The other methods are such single points on r²SCAN's deciding structures, on 24 k-points, scaled to their own volume of Rh: PBEsol (360 eV, lengths × 0.9943) and RPBE (360 eV, lengths × 1.0142). Lengths, charges and moments are r²SCAN's. A route is a chain of hops that carries Ga on without end, at least partly along the named direction, and its migration barrier is its highest point over that defect's lowest form. A guest and its vacancy or extra atom travel together, within about half the cell's width, so routes on which they part are left out. Each activation energy counts from the lowest state in its own cell, so where the boundary binds the mover it can have a higher one than the crystal and still carry more. An activation energy adds the cost of forming that defect from the lowest state of Ga in the same cell, with the host's atoms taken from or given to the perfect crystal.", "known_errors": "In random cases without a gap, a second search, twice as hard and on another potential, changed the easiest direction's value by 0.03 eV on average (2% of the mean value), and by over 0.1 eV in 4 of 32, and the other direction's by 0.02 eV on average (1% of the mean value), and by over 0.1 eV in 3 of 32. In tests, mostly of metals' grain boundaries, a new search in a cell of about twice the area changed the easiest direction's value by 0.15 eV on average (8% of the mean value), and by over 0.1 eV in 7 of 12, and the other direction's by 0.13 eV on average (6% of the mean value), and by over 0.1 eV in 3 of 11. One ordered boundary or interface at 0 K isn't a real one, which is more disordered and has many routes.", "lab_check": "This sort missed its lab check, of activation energies in metals. Differences between guests in one metal were off by 0.41 eV, or 148% of their measured size. Differences between metals' self-diffusion were off by 0.50 eV, or 54% of their measured size. Most guests' measurements are of the triple product, which includes segregation, and were compared with the route's top over the guest in the perfect crystal. The median of three of our higher-energy boundaries stood for a polycrystal. Each was taken in its easiest direction, though a real polycrystal needs the harder ones too.", "clean_boundary": {"method": "r²SCAN", "crystal": "fcc", "sigma": 11, "disorientation_deg": 50.48, "energy_J_m2": 0.515, "excess_volume_A": 0.12, "work_of_separation_J_m2": 4.86, "roomiest_hole_radius_A": 2.05, "roomiest_hole_radius_in_the_bulk_A": 1.9, "repeat_in_coincidence_cells": 1, "found_by": "A search of 3,020 trials on interatomic potentials, ranked by the learned PET-MAD, varied the grains' slide, the boundary's number of atoms and its repeat, at the crystal's composition. r²SCAN relaxed the lowest candidates, and this is the lowest of those that ended soundly, or the simplest that ties with it."}, "in_the_perfect_crystal": [{"defect": "Ga on a site", "searched": {"PET-MAD": {"starts": 5, "forms": 1}, "r²SCAN": {"forms": 1}}, "forms": [{"form": "A", "Ga": {"neighbours_A": {"Rh": [2.69, 2.69, 2.69, 2.69, 2.69, 2.69, 2.69, 2.69, 2.69, 2.69, 2.69, 2.69]}, "next_atom_beyond_those_A": 3.79, "Voronoi_volume_A3": 13.7, "from_the_nearest_Rh_site_A": 0.0, "Bader_charge_e": 0.68}, "over_the_lowest_form_eV": {"r²SCAN": 0.0}}], "lowest_form_over_the_lowest_state_of_Ga_here_eV": {"r²SCAN": 0.0, "PBEsol": 0.0, "RPBE": 0.0}}, {"defect": "Ga in place of Rh, with one Rh vacancy", "searched": {"PET-MAD": {"starts": 20, "forms": 4, "paths": 8}, "r²SCAN": {"forms": 3, "paths": 2}}, "forms": [{"form": "A", "Ga": {"neighbours_A": {"Rh": [2.63, 2.63, 2.63, 2.63, 2.68, 2.68, 2.73, 2.73, 2.73, 2.73, 2.77]}, "next_atom_beyond_those_A": 3.7, "Voronoi_volume_A3": 14.8, "from_the_nearest_Rh_site_A": 0.09, "Bader_charge_e": 0.65}, "emptiest_Rh_site_before_it_was_emptied": {"neighbours_A": {"Rh": [2.69, 2.69, 2.69, 2.69, 2.69, 2.69, 2.69, 2.69, 2.69, 2.69, 2.69, 2.69]}, "next_atom_beyond_those_A": 3.8, "Voronoi_volume_A3": 13.7}, "nearest_atom_to_that_site_now_A": 2.59, "Ga_to_that_A": 2.59, "over_the_lowest_form_eV": {"r²SCAN": 0.0}}, {"form": "B", "Ga": {"neighbours_A": {"Rh": [2.67, 2.67, 2.67, 2.67, 2.69, 2.69, 2.7, 2.7, 2.7, 2.7, 2.7, 2.74]}, "next_atom_beyond_those_A": 3.77, "Voronoi_volume_A3": 13.8, "from_the_nearest_Rh_site_A": 0.04, "Bader_charge_e": 0.69}, "emptiest_Rh_site_before_it_was_emptied": {"neighbours_A": {"Rh": [2.69, 2.69, 2.69, 2.69, 2.69, 2.69, 2.69, 2.69, 2.69, 2.69, 2.69, 2.69]}, "next_atom_beyond_those_A": 3.8, "Voronoi_volume_A3": 13.7}, "nearest_atom_to_that_site_now_A": 2.63, "Ga_to_that_A": 5.34, "over_the_lowest_form_eV": {"r²SCAN": 0.05}}], "lowest_form_over_the_lowest_state_of_Ga_here_eV": {"r²SCAN": 1.72, "PBEsol": 1.93, "RPBE": 1.6}, "main_hops": [{"hop": 1, "between_forms": ["A", "A"], "atoms_that_move_A": [["Ga", 2.5]], "Ga_at_the_top": {"neighbours_A": {"Rh": [2.4, 2.41, 2.41, 2.41]}, "next_atom_beyond_those_A": 2.94, "Voronoi_volume_A3": 17.0, "Bader_charge_e": 0.72}, "top_over_its_two_ends_eV": {"r²SCAN": [0.57, 0.57]}, "top_over_the_lowest_form_eV": {"r²SCAN": 0.57}}, {"hop": 2, "between_forms": ["A", "A"], "atoms_that_move_A": [["Rh", 2.63]], "Rh_at_the_top": {"neighbours_A": {"Ga": [2.41], "Rh": [2.45, 2.48, 2.55, 2.82, 2.82, 3.03, 3.03]}, "next_atom_beyond_those_A": 3.42, "Voronoi_volume_A3": 17.3, "Bader_charge_e": -0.05}, "top_over_its_two_ends_eV": {"r²SCAN": [1.64, 1.64]}, "top_over_the_lowest_form_eV": {"r²SCAN": 1.64}}], "lowest_route_in_any_direction": {"hops_in_a_repeat": 4, "repeat_A": 2.69, "highest_hop": 2, "migration_barrier_eV": {"r²SCAN": 1.64, "PBEsol": 1.78, "RPBE": 1.54}}}, {"defect": "Ga as an interstitial, or on a site beside an interstitial Rh atom", "not_calculated": "The learned potential put this defect's forms, and any routes that it found, over 1 eV above another's."}], "at_the_boundary": [{"defect": "Ga on a site", "searched": {"PET-MAD": {"starts": 20, "forms": 4}, "r²SCAN": {"forms": 3}}, "forms": [{"form": "A", "Ga": {"height_A": 1.27, "neighbours_A": {"Rh": [2.5, 2.65, 2.65, 2.65, 2.65, 2.65, 2.69, 2.7, 2.74, 2.74, 2.75]}, "next_atom_beyond_those_A": 3.7, "Voronoi_volume_A3": 14.0, "from_the_nearest_Rh_site_A": 0.01, "Bader_charge_e": 0.66}, "over_the_lowest_form_eV": {"r²SCAN": 0.0}}], "lowest_form_over_the_lowest_state_of_Ga_here_eV": {"r²SCAN": 0.0, "PBEsol": 0.0, "RPBE": 0.0}}, {"defect": "Ga in place of Rh, with one Rh vacancy", "searched": {"PET-MAD": {"starts": 103, "forms": 72, "paths": 189}, "r²SCAN": {"forms": 11, "paths": 10, "further_tops_looked_at": 2}}, "forms": [{"form": "A", "Ga": {"height_A": 1.27, "neighbours_A": {"Rh": [2.48, 2.57, 2.58, 2.63, 2.69, 2.69, 2.7, 2.73, 2.8, 2.8]}, "next_atom_beyond_those_A": 3.53, "Voronoi_volume_A3": 15.3, "from_the_nearest_Rh_site_A": 0.11, "Bader_charge_e": 0.66}, "emptiest_Rh_site_before_it_was_emptied": {"height_A": 1.27, "neighbours_A": {"Rh": [2.53, 2.65, 2.65, 2.65, 2.65, 2.66, 2.69, 2.69, 2.74, 2.74, 2.74]}, "next_atom_beyond_those_A": 3.69, "Voronoi_volume_A3": 14.1}, "nearest_atom_to_that_site_now_A": 2.4, "Ga_to_that_A": 2.58, "over_the_lowest_form_eV": {"r²SCAN": 0.0}}, {"form": "B", "Ga": {"height_A": 0.96, "neighbours_A": {"Rh": [2.61, 2.62, 2.62, 2.69, 2.69, 2.74, 2.74, 2.79, 2.88, 2.88]}, "next_atom_beyond_those_A": 3.48, "Voronoi_volume_A3": 16.7, "from_the_nearest_Rh_site_A": 0.31, "Bader_charge_e": 0.66}, "emptiest_Rh_site_before_it_was_emptied": {"height_A": 1.27, "neighbours_A": {"Rh": [2.53, 2.65, 2.65, 2.65, 2.65, 2.66, 2.69, 2.69, 2.74, 2.74, 2.74]}, "next_atom_beyond_those_A": 3.69, "Voronoi_volume_A3": 14.1}, "nearest_atom_to_that_site_now_A": 2.23, "Ga_to_that_A": 2.23, "over_the_lowest_form_eV": {"r²SCAN": 0.03}}, {"form": "C", "Ga": {"height_A": 1.26, "neighbours_A": {"Rh": [2.49, 2.62, 2.65, 2.65, 2.65, 2.65, 2.67, 2.7, 2.73, 2.75, 2.75]}, "next_atom_beyond_those_A": 3.69, "Voronoi_volume_A3": 13.9, "from_the_nearest_Rh_site_A": 0.01, "Bader_charge_e": 0.65}, "emptiest_Rh_site_before_it_was_emptied": {"height_A": 1.27, "neighbours_A": {"Rh": [2.53, 2.65, 2.65, 2.65, 2.65, 2.66, 2.69, 2.69, 2.74, 2.74, 2.74]}, "next_atom_beyond_those_A": 3.69, "Voronoi_volume_A3": 14.1}, "nearest_atom_to_that_site_now_A": 2.38, "Ga_to_that_A": 3.68, "over_the_lowest_form_eV": {"r²SCAN": 0.12}}, {"form": "D", "Ga": {"height_A": 2.28, "neighbours_A": {"Rh": [2.58, 2.62, 2.66, 2.66, 2.68, 2.69, 2.71, 2.74, 2.74, 2.76, 2.79]}, "next_atom_beyond_those_A": 3.7, "Voronoi_volume_A3": 15.0, "from_the_nearest_Rh_site_A": 0.1, "Bader_charge_e": 0.64}, "emptiest_Rh_site_before_it_was_emptied": {"height_A": 1.27, "neighbours_A": {"Rh": [2.53, 2.65, 2.65, 2.65, 2.65, 2.66, 2.69, 2.69, 2.74, 2.74, 2.74]}, "next_atom_beyond_those_A": 3.69, "Voronoi_volume_A3": 14.1}, "nearest_atom_to_that_site_now_A": 2.4, "Ga_to_that_A": 2.55, "over_the_lowest_form_eV": {"r²SCAN": 0.22}}, {"form": "E", "Ga": {"height_A": 0.08, "neighbours_A": {"Rh": [2.63, 2.64, 2.66, 2.72, 2.72, 2.73, 2.74, 2.75, 2.77, 2.79, 2.84]}, "next_atom_beyond_those_A": 3.69, "Voronoi_volume_A3": 15.6, "from_the_nearest_Rh_site_A": 0.1, "Bader_charge_e": 0.61}, "emptiest_Rh_site_before_it_was_emptied": {"height_A": 2.33, "neighbours_A": {"Rh": [2.65, 2.65, 2.66, 2.69, 2.69, 2.7, 2.7, 2.7, 2.71, 2.71, 2.72, 2.72]}, "next_atom_beyond_those_A": 3.78, "Voronoi_volume_A3": 13.8}, "nearest_atom_to_that_site_now_A": 2.57, "Ga_to_that_A": 2.62, "over_the_lowest_form_eV": {"r²SCAN": 0.47}}, {"form": "F", "Ga": {"height_A": 2.25, "neighbours_A": {"Rh": [2.61, 2.61, 2.63, 2.64, 2.68, 2.68, 2.72, 2.73, 2.75, 2.76, 2.79]}, "next_atom_beyond_those_A": 3.69, "Voronoi_volume_A3": 15.0, "from_the_nearest_Rh_site_A": 0.09, "Bader_charge_e": 0.64}, "emptiest_Rh_site_before_it_was_emptied": {"height_A": 0.0, "neighbours_A": {"Rh": [2.69, 2.69, 2.72, 2.72, 2.72, 2.72, 2.74, 2.74, 2.74, 2.74, 2.74, 2.74]}, "next_atom_beyond_those_A": 3.84, "Voronoi_volume_A3": 14.5}, "nearest_atom_to_that_site_now_A": 2.62, "Ga_to_that_A": 2.62, "over_the_lowest_form_eV": {"r²SCAN": 0.52}}], "lowest_form_over_the_lowest_state_of_Ga_here_eV": {"r²SCAN": 1.4, "PBEsol": 1.58, "RPBE": 1.29}, "main_hops": [{"hop": 1, "between_forms": ["A", "A"], "atoms_that_move_A": [["Ga", 2.46]], "Ga_at_the_top": {"height_A": 1.07, "neighbours_A": {"Rh": [2.43, 2.46, 2.48, 2.5]}, "next_atom_beyond_those_A": 2.76, "Voronoi_volume_A3": 16.6, "Bader_charge_e": 0.68}, "top_over_its_two_ends_eV": {"r²SCAN": [0.17, 0.17]}, "top_over_the_lowest_form_eV": {"r²SCAN": 0.17}}, {"hop": 2, "between_forms": ["B", "C"], "atoms_that_move_A": [["Rh", 2.61]], "Rh_at_the_top": {"height_A": 1.04, "neighbours_A": {"Rh": [2.46, 2.5, 2.56, 2.56, 2.66, 2.92, 2.95], "Ga": [2.65]}, "next_atom_beyond_those_A": 3.24, "Voronoi_volume_A3": 16.5, "Bader_charge_e": -0.02}, "top_over_its_two_ends_eV": {"r²SCAN": [0.91, 0.82]}, "top_over_the_lowest_form_eV": {"r²SCAN": 0.94}}, {"hop": 3, "between_forms": ["E", "F"], "atoms_that_move_A": [["Ga", 2.53]], "Ga_at_the_top": {"height_A": 1.15, "neighbours_A": {"Rh": [2.41, 2.41, 2.43, 2.44]}, "next_atom_beyond_those_A": 2.86, "Voronoi_volume_A3": 17.6, "Bader_charge_e": 0.7}, "top_over_its_two_ends_eV": {"r²SCAN": [0.55, 0.5]}, "top_over_the_lowest_form_eV": {"r²SCAN": 1.02}}, {"hop": 4, "between_forms": ["A", "one that isn't listed"], "atoms_that_move_A": [["Rh", 2.58]], "Rh_at_the_top": {"height_A": 1.63, "neighbours_A": {"Ga": [2.41], "Rh": [2.48, 2.5, 2.56, 2.75, 2.93]}, "next_atom_beyond_those_A": 3.11, "Voronoi_volume_A3": 17.4, "Bader_charge_e": -0.06}, "top_over_the_lowest_form_eV": {"r²SCAN": 1.59}}, {"hop": 5, "between_forms": ["one that isn't listed", "E"], "atoms_that_move_A": [["Rh", 2.6]], "Rh_at_the_top": {"height_A": 1.62, "neighbours_A": {"Ga": [2.41], "Rh": [2.49, 2.52, 2.6, 2.81, 2.83, 2.93, 3.01, 3.03]}, "next_atom_beyond_those_A": 3.33, "Voronoi_volume_A3": 17.0, "Bader_charge_e": -0.09}, "top_over_the_lowest_form_eV": {"r²SCAN": 1.6}}, {"hop": 6, "between_forms": ["F", "D"], "atoms_that_move_A": [["Rh", 2.72]], "Rh_at_the_top": {"height_A": 0.73, "neighbours_A": {"Rh": [2.39, 2.47], "Ga": [2.43]}, "next_atom_beyond_those_A": 2.77, "Voronoi_volume_A3": 18.2, "Bader_charge_e": -0.02}, "top_over_its_two_ends_eV": {"r²SCAN": [1.15, 1.45]}, "top_over_the_lowest_form_eV": {"r²SCAN": 1.67}}], "lowest_route_along_[1-10]": {"hops_in_a_repeat": 5, "repeat_A": {"[1-10]": 2.69, "[33-2]": 0.0}, "highest_hop": 2, "migration_barrier_eV": {"r²SCAN": 0.94, "PBEsol": 1.01, "RPBE": 0.87}}, "lowest_route_along_[33-2]": {"hops_in_a_repeat": 8, "repeat_A": {"[1-10]": 1.34, "[33-2]": 4.46}, "highest_hop": 6, "migration_barrier_eV": {"r²SCAN": 1.67, "PBEsol": 1.84, "RPBE": 1.57}}}, {"defect": "Ga as an interstitial, or on a site beside an interstitial Rh atom", "searched": {"PET-MAD": {"starts": 122, "forms": 23, "paths": 581}, "r²SCAN": {"forms": 6, "paths": 14, "further_tops_looked_at": 6}}, "forms": [{"form": "A", "Ga": {"height_A": 0.0, "neighbours_A": {"Rh": [2.29, 2.29, 2.32, 2.32, 2.32, 2.32, 2.59, 2.59]}, "next_atom_beyond_those_A": 2.99, "Voronoi_volume_A3": 11.0, "from_the_nearest_Rh_site_A": 1.96, "Bader_charge_e": 0.62}, "over_the_lowest_form_eV": {"r²SCAN": 0.0}}, {"form": "B", "Ga": {"height_A": 1.48, "neighbours_A": {"Rh": [2.29, 2.4, 2.42, 2.44, 2.56, 2.66, 2.69, 2.84, 2.9]}, "next_atom_beyond_those_A": 3.05, "Voronoi_volume_A3": 13.4, "from_the_nearest_Rh_site_A": 0.5, "Bader_charge_e": 0.7}, "Rh_atom_farthest_off_a_site": {"height_A": 0.14, "neighbours_A": {"Ga": [2.29], "Rh": [2.32, 2.36, 2.36, 2.44, 2.48, 2.58, 2.76, 2.79]}, "next_atom_beyond_those_A": 3.54, "Voronoi_volume_A3": 11.8, "from_the_nearest_Rh_site_A": 1.8}, "Ga_to_that_A": 2.29, "host_atoms_well_off_their_sites": 1, "over_the_lowest_form_eV": {"r²SCAN": 1.06}}, {"form": "C", "Ga": {"height_A": 0.0, "neighbours_A": {"Rh": [2.26, 2.4, 2.4, 2.48, 2.64, 2.65, 2.71, 2.71]}, "next_atom_beyond_those_A": 3.05, "Voronoi_volume_A3": 13.5, "from_the_nearest_Rh_site_A": 0.56, "Bader_charge_e": 0.67}, "Rh_atom_farthest_off_a_site": {"height_A": 0.0, "neighbours_A": {"Ga": [2.26], "Rh": [2.32, 2.37, 2.37, 2.46, 2.46, 2.57, 2.57]}, "next_atom_beyond_those_A": 3.24, "Voronoi_volume_A3": 11.7, "from_the_nearest_Rh_site_A": 1.71}, "Ga_to_that_A": 2.26, "host_atoms_well_off_their_sites": 1, "over_the_lowest_form_eV": {"r²SCAN": 1.08}}, {"form": "D", "Ga": {"height_A": 0.0, "neighbours_A": {"Rh": [2.56, 2.56, 2.57, 2.57, 2.6, 2.7, 2.7, 2.81, 2.86, 2.87, 2.95, 2.96]}, "next_atom_beyond_those_A": 3.59, "Voronoi_volume_A3": 14.3, "from_the_nearest_Rh_site_A": 0.2, "Bader_charge_e": 0.68}, "Rh_atom_farthest_off_a_site": {"height_A": 0.01, "neighbours_A": {"Rh": [2.33, 2.33, 2.34, 2.4, 2.4, 2.45, 2.62, 2.63, 2.89]}, "next_atom_beyond_those_A": 3.59, "Voronoi_volume_A3": 11.8, "from_the_nearest_Rh_site_A": 1.93}, "Ga_to_that_A": 4.03, "host_atoms_well_off_their_sites": 1, "over_the_lowest_form_eV": {"r²SCAN": 1.49}}, {"form": "E", "Ga": {"height_A": 0.2, "neighbours_A": {"Rh": [2.36, 2.43, 2.53, 2.57, 2.59, 2.67, 2.75, 2.88, 2.89]}, "next_atom_beyond_those_A": 3.0, "Voronoi_volume_A3": 14.0, "from_the_nearest_Rh_site_A": 0.45, "Bader_charge_e": 0.7}, "Rh_atom_farthest_off_a_site": {"height_A": 0.7, "neighbours_A": {"Rh": [2.3, 2.31, 2.43, 2.49, 2.49, 2.57, 2.58, 2.68, 2.87]}, "next_atom_beyond_those_A": 3.32, "Voronoi_volume_A3": 12.6, "from_the_nearest_Rh_site_A": 1.43}, "Ga_to_that_A": 4.11, "host_atoms_well_off_their_sites": 2, "over_the_lowest_form_eV": {"r²SCAN": 1.6}}], "lowest_form_over_the_lowest_state_of_Ga_here_eV": {"r²SCAN": 2.66, "PBEsol": 2.9, "RPBE": 2.52}, "main_hops": [{"hop": 1, "between_forms": ["A", "E"], "atoms_that_move_A": [["Rh", 1.66], ["Ga", 1.59], ["Rh", 1.39]], "Ga_at_the_top": {"height_A": 0.17, "neighbours_A": {"Rh": [2.3, 2.31, 2.37, 2.42, 2.44, 2.67, 2.82, 2.82]}, "next_atom_beyond_those_A": 3.01, "Voronoi_volume_A3": 13.2, "Bader_charge_e": 0.7}, "top_over_its_two_ends_eV": {"r²SCAN": [1.78, 0.18]}, "top_over_the_lowest_form_eV": {"r²SCAN": 1.78}}, {"hop": 2, "between_forms": ["D", "D"], "atoms_that_move_A": [["Rh", 2.02], ["Rh", 1.84], ["Rh", 1.84]], "Rh_at_the_top": {"height_A": 0.99, "neighbours_A": {"Ga": [2.3], "Rh": [2.34, 2.34, 2.59, 2.65, 2.65, 2.72, 2.72, 2.86]}, "next_atom_beyond_those_A": 3.25, "Voronoi_volume_A3": 13.4, "Bader_charge_e": -0.15}, "top_over_its_two_ends_eV": {"r²SCAN": [0.36, 0.36]}, "top_over_the_lowest_form_eV": {"r²SCAN": 1.85}}, {"hop": 3, "between_forms": ["B", "C"], "atoms_that_move_A": [["Ga", 2.35], ["Rh", 1.79], ["Rh", 1.75]], "Ga_at_the_top": {"height_A": 0.82, "neighbours_A": {"Rh": [2.25, 2.25, 2.36, 2.4, 2.58, 2.58, 2.65, 2.81]}, "next_atom_beyond_those_A": 2.94, "Voronoi_volume_A3": 12.6, "Bader_charge_e": 0.65}, "top_over_its_two_ends_eV": {"r²SCAN": [0.88, 0.87]}, "top_over_the_lowest_form_eV": {"r²SCAN": 1.95}}], "lowest_route_along_[1-10]": {"hops_in_a_repeat": 5, "repeat_A": {"[1-10]": 2.69, "[33-2]": 0.0}, "highest_hop": 2, "migration_barrier_eV": {"r²SCAN": 1.85, "PBEsol": 1.93, "RPBE": 1.6}}, "lowest_route_along_[33-2]": {"hops_in_a_repeat": 3, "repeat_A": {"[1-10]": 1.34, "[33-2]": 4.46}, "highest_hop": 3, "migration_barrier_eV": {"r²SCAN": 1.95, "PBEsol": 2.05, "RPBE": 1.73}}}], "result": {"in the perfect crystal": {"carried_in_r²SCAN_by": "Ga in place of Rh, with one Rh vacancy", "activation_energy_eV": {"r²SCAN": 3.37, "PBEsol": 3.71, "RPBE": 3.13}}, "along [1-10]": {"carried_in_r²SCAN_by": "Ga in place of Rh, with one Rh vacancy", "activation_energy_eV": {"r²SCAN": 2.34, "PBEsol": 2.58, "RPBE": 2.15}}, "along [33-2]": {"carried_in_r²SCAN_by": "Ga in place of Rh, with one Rh vacancy", "activation_energy_eV": {"r²SCAN": 3.07, "PBEsol": 3.42, "RPBE": 2.86}}, "segregation_energy_eV_negative_if_bound": {"r²SCAN": -0.17, "PBEsol": -0.2, "RPBE": -0.17}, "easiest_top_over_the_lowest_state_in_the_perfect_crystal_eV": {"r²SCAN": 2.17, "PBEsol": 2.38, "RPBE": 1.99}, "easiest_direction_less_the_perfect_crystal_eV": {"r²SCAN": -1.03, "PBEsol": -1.13, "RPBE": -0.98}, "agreement": "The methods agree on the sign. In r²SCAN, PBEsol and RPBE the activation energy is lower along the boundary. They span 0.15 eV, or 13% of the largest.", "with_the_segregation_energy_counted": {"about": "That difference plus the segregation energy is the change in the activation energy of the flux of Ga, while it's dilute and in equilibrium with the perfect crystal. A strongly bound one soon fills its sites, and then gains less.", "easiest_direction_less_the_perfect_crystal_eV": {"r²SCAN": -1.2, "PBEsol": -1.33, "RPBE": -1.14}, "agreement": "The methods agree on the sign. In r²SCAN, PBEsol and RPBE that flux has a lower activation energy along the boundary. They span 0.19 eV, or 14% of the largest."}, "log10_rates": {"about": "The common logarithm of (kT/h) exp(−E/kT), per second, with that activation energy as E. The prefactor is assumed, and entropies and correlation are left out, so it may be off by a few powers of ten.", "at_100_C": {"easiest direction": {"r²SCAN": -18.7, "PBEsol": -22.0, "RPBE": -16.1, "spread": 5.9}, "perfect crystal": {"r²SCAN": -32.6, "PBEsol": -37.2, "RPBE": -29.4, "spread": 7.8}}, "at_400_C": {"easiest direction": {"r²SCAN": -4.4, "PBEsol": -6.2, "RPBE": -2.9, "spread": 3.3}, "perfect crystal": {"r²SCAN": -12.1, "PBEsol": -14.6, "RPBE": -10.3, "spread": 4.3}}}}, "structures": {"of": "Ga in place of Rh, with one Rh vacancy, at the boundary, relaxed in r²SCAN", "cell_A": [[9.4061, 4.4566, 0.0], [0.0, 8.9132, 0.0], [0.0, 0.0, 27.7499]], "boundary_at_z_A": 13.87, "symbols": "Rh Rh Rh Rh Rh Rh Rh Rh Rh Rh Rh Rh Rh Rh Rh Rh Rh Rh Rh Rh Rh Rh Rh Rh Rh Rh Rh Rh Rh Rh Rh Rh Rh Rh Rh Rh Rh Rh Rh Rh Rh Rh Rh Rh Rh Rh Rh Rh Rh Rh Rh Rh Rh Rh Rh Rh Rh Rh Rh Rh Rh Rh Rh Rh Rh Rh Rh Rh Rh Rh Rh Rh Rh Rh Rh Rh Rh Rh Rh Rh Rh Rh Rh Rh Rh Rh Rh Rh Rh Rh Rh Rh Rh Rh Rh Rh Rh Rh Rh Rh Rh Rh Rh Rh Rh Rh Rh Rh Rh Rh Rh Rh Rh Rh Rh Rh Rh Rh Rh Rh Rh Rh Rh Rh Rh Rh Rh Rh Rh Rh Rh Rh Rh Rh Rh Rh Rh Rh Rh Rh Rh Rh Rh Rh Rh Rh Rh Rh Rh Rh Rh Rh Rh Rh Rh Rh Rh Rh Rh Rh Rh Rh Rh Rh Rh Rh Ga", "lowest_form_A": [[1.34, 3.24, 0.0], [2.69, 1.21, 1.27], [2.69, 1.21, 26.48], [2.69, 7.7, 0.0], [4.03, 5.67, 1.27], [4.03, 5.67, 26.48], [4.03, 12.15, 0.0], [5.38, 10.12, 1.27], [5.38, 10.12, 26.48], [5.38, 7.7, 0.0], [6.72, 5.67, 1.27], [6.72, 5.67, 26.48], [6.72, 12.15, 0.0], [8.06, 10.12, 1.27], [8.06, 10.12, 26.48], [8.06, 7.7, 0.0], [9.41, 5.67, 1.27], [9.41, 5.67, 26.48], [9.41, 12.15, 0.0], [10.75, 10.12, 1.27], [10.75, 10.12, 26.48], [2.68, 3.65, 2.33], [1.34, 1.63, 3.51], [1.34, 4.05, 4.65], [2.68, 2.03, 5.79], [1.34, 0.0, 6.95], [1.34, 2.44, 8.1], [2.69, 0.43, 9.24], [2.71, 2.86, 10.39], [1.36, 0.83, 11.56], [2.7, 1.23, 13.88], [1.35, 3.26, 15.08], [1.35, 0.82, 16.18], [2.7, 2.84, 17.34], [2.69, 0.41, 18.5], [1.35, 2.44, 19.64], [1.34, 0.0, 20.8], [2.69, 2.03, 21.95], [1.34, 4.05, 23.1], [1.34, 1.63, 24.24], [2.69, 3.65, 25.42], [4.03, 8.11, 2.33], [2.69, 6.08, 3.51], [2.68, 8.51, 4.65], [4.03, 6.48, 5.8], [2.69, 4.46, 6.95], [2.69, 6.89, 8.09], [4.03, 4.88, 9.26], [4.03, 7.31, 10.38], [2.71, 5.25, 11.56], [2.68, 7.72, 12.62], [4.03, 5.67, 13.86], [2.68, 7.7, 15.14], [2.69, 5.26, 16.18], [4.03, 7.28, 17.37], [4.03, 4.86, 18.5], [2.69, 6.89, 19.66], [2.69, 4.46, 20.8], [4.03, 6.48, 21.95], [2.69, 8.51, 23.1], [2.69, 6.08, 24.24], [4.03, 8.11, 25.42], [5.37, 12.56, 2.33], [4.03, 10.54, 3.51], [4.03, 12.97, 4.65], [5.37, 10.94, 5.8], [4.03, 8.92, 6.94], [4.04, 11.35, 8.09], [5.36, 9.33, 9.24], [5.35, 11.76, 10.4], [4.02, 9.78, 11.58], [5.36, 10.15, 13.86], [4.03, 12.17, 15.01], [4.03, 9.74, 16.17], [5.36, 11.75, 17.35], [5.37, 9.32, 18.51], [4.03, 11.35, 19.64], [4.03, 8.91, 20.8], [5.37, 10.94, 21.95], [4.03, 12.97, 23.1], [4.03, 10.54, 24.24], [5.37, 12.56, 25.42], [6.72, 8.11, 2.33], [5.38, 6.08, 3.51], [5.37, 8.51, 4.65], [6.72, 6.48, 5.8], [5.37, 4.46, 6.95], [5.37, 6.89, 8.09], [6.72, 4.86, 9.25], [6.71, 7.29, 10.38], [5.36, 5.25, 11.57], [5.36, 7.72, 12.61], [6.71, 5.66, 13.86], [5.37, 7.7, 15.13], [5.37, 5.26, 16.18], [6.72, 7.29, 17.37], [6.72, 4.86, 18.51], [5.38, 6.89, 19.66], [5.37, 4.46, 20.8], [6.72, 6.48, 21.95], [5.37, 8.51, 23.1], [5.37, 6.08, 24.24], [6.72, 8.1, 25.42], [8.06, 12.56, 2.33], [6.72, 10.54, 3.52], [6.72, 12.97, 4.65], [8.05, 10.94, 5.81], [6.71, 8.92, 6.94], [6.71, 11.35, 8.1], [8.05, 9.31, 9.25], [8.05, 11.75, 10.38], [6.7, 9.74, 11.56], [6.68, 12.16, 12.6], [8.06, 10.12, 13.87], [6.72, 12.16, 15.12], [6.71, 9.72, 16.19], [8.06, 11.74, 17.37], [8.06, 9.32, 18.51], [6.71, 11.35, 19.64], [6.72, 8.91, 20.8], [8.06, 10.94, 21.95], [6.72, 12.97, 23.09], [6.72, 10.54, 24.24], [8.06, 12.56, 25.42], [9.4, 8.11, 2.33], [8.06, 6.09, 3.51], [8.06, 8.51, 4.65], [9.41, 6.49, 5.81], [8.06, 4.46, 6.94], [8.06, 6.89, 8.09], [9.41, 4.86, 9.25], [9.41, 7.29, 10.37], [8.06, 5.28, 11.55], [8.06, 7.7, 12.61], [9.39, 5.69, 13.87], [8.05, 7.71, 15.14], [8.06, 5.27, 16.19], [9.41, 7.29, 17.37], [9.41, 4.86, 18.51], [8.07, 6.89, 19.65], [8.06, 4.46, 20.8], [9.41, 6.48, 21.95], [8.06, 8.51, 23.09], [8.06, 6.08, 24.24], [9.4, 8.1, 25.42], [10.75, 12.56, 2.33], [9.4, 10.54, 3.52], [9.4, 12.97, 4.66], [10.74, 10.94, 5.8], [9.4, 8.92, 6.95], [9.4, 11.35, 8.1], [10.75, 9.33, 9.25], [10.75, 11.74, 10.38], [9.4, 9.72, 11.56], [9.4, 12.17, 12.61], [10.76, 10.12, 13.87], [9.4, 12.16, 15.14], [9.41, 9.72, 16.18], [10.75, 11.74, 17.38], [10.75, 9.32, 18.5], [9.4, 11.34, 19.66], [9.41, 8.91, 20.8], [10.75, 10.94, 21.95], [9.4, 12.97, 23.1], [9.4, 10.54, 24.24], [10.75, 12.56, 25.42], [1.46, 3.25, 12.6]], "top_of_the_easiest_route_A": [[1.34, 3.24, 0.0], [2.69, 1.21, 1.27], [2.69, 1.21, 26.48], [2.69, 7.7, 0.0], [4.03, 5.67, 1.27], [4.03, 5.67, 26.48], [4.03, 12.15, 0.0], [5.38, 10.12, 1.27], [5.38, 10.12, 26.48], [5.38, 7.7, 0.0], [6.72, 5.67, 1.27], [6.72, 5.67, 26.48], [6.72, 12.15, 0.0], [8.06, 10.12, 1.27], [8.06, 10.12, 26.48], [8.06, 7.7, 0.0], [9.41, 5.67, 1.27], [9.41, 5.67, 26.48], [9.41, 12.15, 0.0], [10.75, 10.12, 1.27], [10.75, 10.12, 26.48], [2.69, 3.64, 2.33], [1.35, 1.62, 3.51], [1.35, 4.04, 4.65], [2.69, 2.01, 5.8], [1.35, -0.02, 6.95], [1.36, 2.41, 8.11], [2.7, 0.38, 9.24], [2.7, 2.8, 10.42], [1.35, 0.78, 11.57], [2.68, 1.1, 13.81], [1.34, 0.91, 16.16], [2.66, 2.89, 17.4], [2.67, 0.46, 18.51], [1.33, 2.47, 19.66], [1.33, 0.03, 20.81], [2.68, 2.04, 21.96], [1.33, 4.07, 23.1], [1.34, 1.64, 24.24], [2.68, 3.65, 25.42], [4.03, 8.1, 2.33], [2.69, 6.07, 3.51], [2.69, 8.49, 4.65], [4.04, 6.46, 5.8], [2.7, 4.43, 6.95], [2.7, 6.86, 8.09], [4.04, 4.83, 9.24], [4.04, 7.25, 10.37], [2.69, 5.2, 11.56], [2.7, 7.63, 12.62], [4.04, 5.63, 13.9], [2.67, 7.75, 15.15], [2.65, 5.38, 16.3], [4.01, 7.34, 17.38], [4.03, 4.9, 18.52], [2.68, 6.92, 19.66], [2.68, 4.48, 20.81], [4.02, 6.5, 21.96], [2.68, 8.52, 23.1], [2.68, 6.1, 24.24], [4.03, 8.11, 25.42], [5.38, 12.56, 2.33], [4.04, 10.53, 3.51], [4.04, 12.95, 4.65], [5.38, 10.92, 5.8], [4.04, 8.89, 6.94], [4.04, 11.32, 8.09], [5.38, 9.28, 9.24], [5.39, 11.71, 10.36], [4.04, 9.68, 11.54], [4.07, 12.1, 12.65], [5.39, 10.12, 13.87], [3.02, 12.3, 14.91], [4.0, 9.84, 16.15], [5.34, 11.78, 17.35], [5.35, 9.35, 18.5], [4.02, 11.38, 19.66], [4.02, 8.94, 20.81], [5.36, 10.96, 21.95], [4.03, 12.98, 23.1], [4.03, 10.55, 24.24], [5.37, 12.57, 25.42], [6.72, 8.1, 2.33], [5.38, 6.07, 3.51], [5.38, 8.49, 4.65], [6.73, 6.46, 5.81], [5.39, 4.43, 6.95], [5.39, 6.86, 8.09], [6.74, 4.83, 9.25], [6.74, 7.26, 10.38], [5.38, 5.23, 11.56], [5.38, 7.67, 12.61], [6.71, 5.66, 13.89], [5.35, 7.73, 15.14], [5.34, 5.26, 16.19], [6.7, 7.3, 17.37], [6.71, 4.88, 18.51], [5.36, 6.92, 19.66], [5.37, 4.48, 20.81], [6.71, 6.5, 21.94], [5.37, 8.52, 23.1], [5.37, 6.1, 24.24], [6.71, 8.11, 25.42], [8.06, 12.56, 2.33], [6.72, 10.53, 3.51], [6.72, 12.95, 4.65], [8.07, 10.92, 5.8], [6.73, 8.89, 6.94], [6.74, 11.31, 8.08], [8.08, 9.29, 9.24], [8.08, 11.72, 10.38], [6.74, 9.7, 11.55], [6.74, 12.13, 12.62], [8.07, 10.1, 13.89], [6.68, 12.17, 15.14], [6.69, 9.75, 16.19], [8.05, 11.77, 17.37], [8.03, 9.34, 18.51], [6.7, 11.38, 19.66], [6.7, 8.94, 20.81], [8.04, 10.96, 21.94], [6.71, 12.98, 23.1], [6.71, 10.55, 24.24], [8.06, 12.57, 25.42], [9.41, 8.1, 2.33], [8.07, 6.07, 3.51], [8.07, 8.49, 4.65], [9.42, 6.46, 5.8], [8.07, 4.43, 6.94], [8.08, 6.86, 8.09], [9.42, 4.84, 9.24], [9.43, 7.26, 10.4], [8.08, 5.24, 11.56], [8.08, 7.67, 12.63], [9.38, 5.68, 13.87], [8.07, 7.72, 15.16], [8.07, 5.3, 16.19], [9.41, 7.33, 17.36], [9.39, 4.91, 18.51], [8.05, 6.92, 19.66], [8.05, 4.48, 20.81], [9.4, 6.5, 21.95], [8.05, 8.53, 23.1], [8.06, 6.1, 24.24], [9.4, 8.11, 25.42], [10.75, 12.56, 2.33], [9.41, 10.53, 3.51], [9.41, 12.95, 4.65], [10.76, 10.92, 5.8], [9.42, 8.89, 6.95], [9.42, 11.32, 8.09], [10.76, 9.29, 9.26], [10.76, 11.71, 10.38], [9.43, 9.68, 11.58], [9.42, 12.12, 12.63], [10.78, 10.08, 13.92], [9.39, 12.18, 15.14], [9.4, 9.73, 16.2], [10.72, 11.82, 17.38], [10.72, 9.37, 18.52], [9.39, 11.38, 19.66], [9.39, 8.94, 20.81], [10.74, 10.96, 21.95], [9.4, 12.98, 23.1], [9.4, 10.55, 24.24], [10.74, 12.57, 25.42], [1.33, 3.22, 12.88]]}, "run_times": ["search for forms and paths on the learned potential PET-MAD, 23 runs (107 to 169 atoms): 2 to 2,469 s each on 8 vCPUs (AMD EPYC, Intel Xeon).", "search for forms and paths on the learned potential PET-MAD, 2 runs (167 to 169 atoms): 674 to 4,459 s each on 16 vCPUs (AMD EPYC, Intel Xeon).", "force constants on the learned potential PET-MAD, from which DFT's optimiser starts, 20 runs (167 to 169 atoms): 46 to 234 s each on 8 vCPUs (AMD EPYC, Intel Xeon).", "r²SCAN relaxations of forms, paths and saddles in the DFT code, 24 runs (167 to 169 atoms): 12 to 85 s each on one H100.", "r²SCAN single point, with a search for lower electronic states, in the DFT code, 26 runs (107 to 169 atoms): 33 to 80 s each on one H100.", "PBEsol stresses of the perfect crystal, for its lattice, in the DFT code (1 atoms): 6 s on 16 vCPUs (AMD EPYC).", "PBEsol single point, with a search for lower electronic states, in the DFT code, 9 runs (167 to 169 atoms): 30 to 40 s each on one H100.", "RPBE stresses of the perfect crystal, for its lattice, in the DFT code (1 atoms): 5 s on 16 vCPUs (AMD EPYC).", "RPBE single point, with a search for lower electronic states, in the DFT code, 8 runs (167 to 169 atoms): 32 to 37 s each on one H100.", "r²SCAN single point, with a search for lower electronic states, in the DFT code, 2 runs (108 to 168 atoms): 39 to 84 s each on one H200.", "RPBE single point, with a search for lower electronic states, in the DFT code (168 atoms): 39 s on one H200.", "r²SCAN relaxations of forms, paths and saddles in the DFT code, 5 runs (107 to 108 atoms): 270 to 1,252 s each on 8 vCPUs (AMD EPYC, AMD EPYC 9755, Intel Xeon).", "PBEsol single point, with a search for lower electronic states, in the DFT code, 5 runs (107 to 108 atoms): 139 to 386 s each on 8 vCPUs (AMD EPYC, AMD EPYC 9755).", "RPBE single point, with a search for lower electronic states, in the DFT code, 5 runs (107 to 108 atoms): 259 to 761 s each on 8 vCPUs (AMD EPYC, AMD EPYC 9755)."]}